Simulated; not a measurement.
{"formula": "NaSi2P3", "space_group": "C2", "property": "orbital make-up of the electronic states", "method": {"name": "r²SCAN, with Löwdin's projections of the states", "program": "our DFT code", "known_error": "In our tests on 61 crystals, our DFT code and VASP agreed within 0.05 eV on a centre and 1 point on a share nine times in ten, but another choice of orbitals often changes a share by 10 to 60% of itself, and typically moves a centre by 0.1 eV, or by 0.3 for an early metal's d and 0.7 for a metal's p."}, "notes": ["Our DFT code projects the states on free atoms' orbitals, made orthogonal by Löwdin's method, and our own script averages over energy, so counts and shares are approximate.", "A shell's centre is the mean energy of the middle 80% of its filled states, over all its element's atoms, and its marks are the means around their 10% and 90% points. Its count includes its share of the bonds, so a formally empty shell has one too.", "Energies are from the valence-band top, and states are counted down to −17 eV. A shell may have gaps between its marks, so its centre is a mean and needn't be a level. Weight in a distant band can pull a mark far out, and the centre too.", "The shares of the highest filled and the lowest empty state are means over any states that are degenerate with them. Those within 0.3 eV can differ, since a flatter band nearby can outweigh that state."], "caution": "Some of these results are doubtful; see the notes after them.", "values": {"filled_shells": {"Si 3p": {"electrons_per_atom": 2.5, "centre_eV": null, "lower_mark_eV": null, "upper_mark_eV": -2.0}, "P 3p": {"electrons_per_atom": 3.9, "centre_eV": -2.94, "lower_mark_eV": -7.0, "upper_mark_eV": -0.6}}, "shares_within_0.3_eV_of_the_valence_band_top_percent": {"P 3p": 88, "Si 3p": 4, "the rest": 8}, "shares_within_0.3_eV_of_the_conduction_band_bottom_percent": {"Si 3p": 49, "P 3p": 10, "the rest": 41}, "shares_of_the_highest_filled_state_percent": {"P 3p": 91, "Si 3p": 3, "the rest": 6}, "shares_of_the_lowest_empty_state_percent": {"Si 3p": 54, "P 3p": 6, "the rest": 39}}, "structure": {"cell": {"a": 10.132, "b": 10.128, "c": 19.622, "beta": 97.41}, "sites": [["Na", "4c", 0.0556, 0, 0.3179], ["Na", "4c", 0.1015, 0.6263, 0.8188], ["Na", "4c", 0.1472, 0.3743, 0.1821], ["Na", "4c", 0.1916, 0.2511, 0.6812], ["Si", "2a", 0, 0.2715, 0], ["Si", "2a", 0, 0.7747, 0], ["Si", "2b", 0, 0.4001, 0.5], ["Si", "2b", 0, 0.8968, 0.5], ["Si", "4c", 0.0299, 0.6496, 0.634], ["Si", "4c", 0.037, 0.0245, 0.1339], ["Si", "4c", 0.2153, 0.2767, 0.8664], ["Si", "4c", 0.2181, 0.402, 0.3665], ["Si", "4c", 0.2473, 0.023, 0.9959], ["Si", "4c", 0.2493, 0.6484, 0.5041], ["P", "4c", 0.062, 0.1616, 0.8003], ["P", "4c", 0.089, 0.5371, 0.2985], ["P", "4c", 0.0978, 0.2677, 0.4268], ["P", "4c", 0.1026, 0.4068, 0.932], ["P", "4c", 0.1125, 0.8887, 0.9256], ["P", "4c", 0.1166, 0.779, 0.4309], ["P", "4c", 0.1342, 0.6422, 0.0733], ["P", "4c", 0.1365, 0.0321, 0.568], ["P", "4c", 0.1497, 0.5139, 0.5744], ["P", "4c", 0.1511, 0.1538, 0.069], ["P", "4c", 0.1619, 0.7868, 0.6997], ["P", "4c", 0.1895, 0.9119, 0.2015]], "relaxed_in": "r²SCAN", "starting_structure": "a guess, made by putting other elements into another crystal's structure, and relaxing or resizing it with learned potentials"}, "ground_state": {"method": "r²SCAN", "program": "our DFT code", "energy_above_hull_meV_per_atom": 0, "magnetic_order": "none"}, "notes_on_the_results": {"notes": ["Part of Si 3p lies far down, among the s bands, which pull its lower mark down to −11.4 eV, and can pull its centre too, which comes out at −5.45 eV, so neither is given as a value.", "The rest of the states lies in shells that aren't named, such as most elements' outer s, or in no orbital, as between the atoms. At the conduction-band bottom it is so large that the named shells are a poor description. Most metals' empty p shells aren't projected on, so their neighbours' counts and shares take in part of that weight.", "The remaining notes are on the crystal's structure and ground state.", "At its size, the gap in r²SCAN is typically 20 to 40% too narrow, by our tests, and can be under half the real one."]}, "run_times": {"this_property": ["Our DFT code, r²SCAN single point with density of states (48 atoms, 48 k-points, 192-point k-mesh for the density of states): 5.7 min on 16 vCPUs (Intel Xeon)."]}}